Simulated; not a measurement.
{"material": "I4/mcm Ba₃SiO₅(110) on P-4m2 InGaSb₂(100) [zincblende (110)]", "family": "junctions of semiconductors and insulators", "design": {"substrate": "InGaSb2", "film": "Ba3SiO5", "fit": 1}, "method": "One abrupt interface between two stoichiometric slabs in vacuum, at 0 K, with the film strained to the substrate. Indices are on the axes of each space group's standard setting. Each crystal was relaxed beforehand in r²SCAN+rVV10 in VASP. The learned potential PET-MAD ranked its faces and endings, and with D3 chose the arrangement, and but for magnetic metals and some other magnets set the film's thinning and inner displacements and each slab's far face, which DFT holds as they are. r²SCAN+rVV10 in our DFT code (PAW, 480 eV, dipole correction) relaxed up to 6 Å on each side of the interface, and the same atoms of each slab alone, for up to three pairs of endings. The values are those of the pair with the highest work of separation less the cost of its two cuts, which is the potential's less what the bare slabs gain in DFT. Band edges are those of the unstrained bulk crystals in HSE06, plus any spin–orbit shift from r²SCAN in VASP, lined up by the atoms' potentials in each slab's middle, and followed to the interface along any field there.", "check_against_measurements": {"summary": "The valence offsets were compared with published measurements on 103 pairs, whatever face was measured, and the conduction offsets on 40, many of them derived from measured gaps. They were 0.91 and 0.93 eV off (root mean square). Half of the valence offsets were within 0.38 eV, but 19 missed by over 1 eV, and the worst by 3.9 eV. Sorted afterwards, those with a face that is said to be made neutral by a partly filled plane, or with a warning of a field, did no better than predicting no change, and those with a gap of over 6 eV were about 1.2 eV off. The work and the dipole are unchecked. About a fifth of the library was added after this comparison: most of its magnets, ordered alloys and semimetals, every crystal of over 24 atoms, and those with Pr, Nd or a noble gas.", "properties": {"valence offset": {"bar": "missed, with a mean error in a change of 0.92 eV, against a bar of 0.35 and 1.76 for predicting no change", "least_change_taken_as_resolved": "0.95 eV"}, "conduction offset": {"bar": "missed, with a mean error in a change of 0.70 eV, against a bar of 0.35 and 1.42 for predicting no change", "least_change_taken_as_resolved": "0.95 eV"}}}, "known_limit": "Our DFT code often warns that a k-mesh, which is shifted off Γ, lacks the crystal's symmetry. For 107 bulk crystals with that warning, the HSE06 gaps were within 0.1 eV of VASP's. Its effect on the slabs is untested.", "warnings": ["Under this face, InGaSb₂'s ordered cell has planes with unlike shares of In and Ga, where a random alloy's are alike. So its bare levels and the values belong to this ordering and ending, and needn't be the alloy's.", "InGaSb₂ is a small ordered cell, which stands for a crystal whose mixed atoms are usually disordered. Its gap and band edges may differ from a random one's by a few tenths of an eV.", "Nothing tests how far the two crystals would react in time, or whether this interface could be grown. Other faces, endings or oxygen contents can give very different values."], "caution": "Some of these results are doubtful; see the notes after them.", "substrate": {"formula": "InGaSb2", "space_group": "P-4m2", "lattice_lengths_A": [4.445, 4.445, 6.388], "face": "(100)", "cells_in_the_ending": 1, "outer_planes_before_relaxing": "InSb, GaSb at 2.2 Å", "on_the_relaxed_bare_face": "each element's outermost atom lies at a depth of 0.0 Å for Sb, 0.7 Å for In and 2.4 Å for Ga", "hse06_gap_eV": 0.11, "r2scan_rvv10_gap_without_spin_orbit_coupling_eV": 0.06, "spin_orbit_coupling_included": true, "bare_ionisation_energy_eV": 4.44, "bare_electron_affinity_eV": 4.33}, "film": {"formula": "Ba3SiO5", "space_group": "I4/mcm", "lattice_lengths_A": [7.252, 7.252, 11.241], "face": "(110)", "cells_in_the_ending": 1, "outer_planes_before_relaxing": "Ba₂O₂, Ba at 0.7 Å, O₂ at 1.3 Å, Ba₂Si₂O₄ at 2.6 Å", "on_the_relaxed_bare_face": "each element's outermost atom lies at a depth of 0.0 Å for O, 0.2 Å for Ba and 2.6 Å for Si", "note": "The lattice lengths are the unstrained crystal's, and the bare levels the strained film's.", "hse06_gap_eV": 4.94, "r2scan_rvv10_gap_without_spin_orbit_coupling_eV": 3.93, "spin_orbit_coupling_included": true, "bare_ionisation_energy_eV": 4.55, "bare_electron_affinity_eV": -0.39}, "fit": "2 cells of Ba₃SiO₅(110) on 4 of InGaSb₂(100), with [1-1-1] along [011], in 113.6 Å² and 224 atoms; the film is strained by +3.7% and −5.0% in the plane and +0.4% along its normal", "values": {"valence_offset_eV": -2.59, "conduction_offset_eV": 2.24, "work_of_separation_J_per_m2": 0.78, "shortest_distance_across_A": 1.99, "interface_dipole_eV": -2.48, "alignment": "straddling (type I), with the lower conduction edge in InGaSb₂ and the higher valence edge in InGaSb₂"}, "standard_errors": {"work_of_separation_J_per_m2": 0.01, "valence_offset_eV": 0.34, "conduction_offset_eV": 0.34, "interface_dipole_eV": 0.27, "shortest_distance_across_A": 0.08}, "definitions": {"valence_offset_eV": "The film's valence edge less the substrate's.", "conduction_offset_eV": "The film's conduction edge less the substrate's.", "work_of_separation_J_per_m2": "The energy to part the interface into two relaxed slabs, with the film still strained.", "shortest_distance_across_A": "The shortest distance between an atom of the substrate and one of the film.", "interface_dipole_eV": "How far joining raises the film's levels against the substrate's, from where a common vacuum level puts them.", "standard_errors": "Rough allowances for tied endings, a field in a slab, charge in r²SCAN's bands or a semimetal's gap on the k-mesh. They aren't statistical, and leave out the method's own error."}, "search": ["the learned potential PET-MAD, with D3's dispersion, relaxed 64 placings of 6 pairs of endings, and has a work of separation of 0.78 J/m² for this one", "InGaSb₂ ends, before relaxing and in one cell of its face, in InSb, GaSb at 2.2 Å", "Ba₃SiO₅ ends, before relaxing and in one cell of its face, in Ba₂O₂, Ba at 0.7 Å, O₂ at 1.3 Å, Ba₂Si₂O₄ at 2.6 Å", "InGaSb₂'s indices are on its ordered cell's axes, and its (100) is the (110) face of its parent zincblende"], "other_endings": ["in the same DFT with InGaSb₂ ending in GaSb, InSb at 2.2 Å, which ranks 0.02 J/m² behind: valence offset −1.91 eV, conduction offset +2.92 eV, dipole −1.95 eV and work of separation 0.76 J/m², with a bare ionisation energy of 4.59 eV for InGaSb₂ and O–Ga nearest across (its joined cell's furthest atom, of O, moved 1.18 Å; less sure, for the start of a reaction or of mixing)", "in the same DFT with InGaSb₂ ending in GaSb, InSb at 2.2 Å and Ba₃SiO₅ ending in BaO, Ba at 0.7 Å, O₂ at 1.3 Å, Ba₂Si₂O₄ at 2.6 Å (the cut goes through a plane of Ba₂O₂, and leaves it partly filled, with BaO), which ranks 0.14 J/m² behind: valence offset −2.15 eV, conduction offset +2.68 eV, dipole −2.50 eV and work of separation 0.61 J/m², with a bare ionisation energy of 4.59 eV for InGaSb₂, a bare ionisation energy of 4.23 eV for Ba₃SiO₅ and O–Ga nearest across (its joined cell's furthest atom, of Ga, moved 0.76 Å)", "another pair of endings ties with the first, in this ranking or in the potential's alone, so its values could have come first"], "bonding": "shortest distance across 1.99 Å (O–Sb, the film's atom first); contacts within 1.17 times their covalent radii and 0.7 Å of both atoms' shortest: O–Sb 0.9 per nm² at 1.99 Å, O–In 1.8 per nm² at 2.10–2.21 Å, Ba–Sb 4.4 per nm² at 3.23–3.68 Å, Ba–In 3.5 per nm² at 3.37–4.07 Å", "structure": {"cell_A": [[4.445, 6.388, 0.0], [-13.334, 6.388, 0.0], [0.0, 0.0, 56.0]], "symbols": "Ga Sb In Sb Ga Sb In Sb Ga Sb In Sb Ga Sb In Sb Ga Sb In Sb Ga Sb In Sb Ga Sb In Sb Ga Sb In Sb Ga Sb In Sb Ga Sb In Sb Ga Sb In Sb Ga Sb In Sb Ga Sb In Sb Ga Sb In Sb Ga Sb In Sb Ga Sb In Sb Ga Sb In Sb Ga Sb In Sb Ga Sb In Sb Ga Sb In Sb Ba O O Ba Ba Si Si O O O O O O Ba Ba Ba O O Ba O O Ba Ba Si Si O O O O O O Ba Ba Ba O O Ba O O Ba Ba Si Si O O O O O O Ba Ba Ba O O Ba O O Ba Ba Si Si O O O O O O Ba Ba Ba O O Ba O O Ba Ba Si Si O O O O O O Ba Ba Ba O O Ba O O Ba Ba Si Si O O O O O O Ba Ba Ba O O Ba O O Ba Ba Si Si O O O O O O Ba Ba Ba O O Ba O O Ba Ba Si Si O O O O O O Ba Ba Ba O O", "substrate_atoms": 80, "positions_from_the_learned_potential_A": [[-6.67, 9.15, 7.59], [-8.89, 7.95, 6.72], [-8.89, 6.47, 9.16], [-6.67, 11.12, 9.32], [-6.67, 9.58, 11.49], [-8.89, 8.1, 11.49], [-8.89, 6.39, 13.71], [-6.67, 11.07, 13.71], [-6.67, 9.58, 15.93], [-8.89, 8.1, 15.93], [-8.89, 6.39, 18.15], [-6.67, 11.07, 18.15], [-6.67, 9.58, 20.37], [-8.89, 8.1, 20.37], [-8.84, 6.42, 22.62], [-6.65, 11.13, 22.54], [-6.6, 9.73, 24.79], [-8.91, 8.35, 24.72], [-8.93, 6.07, 26.22], [-6.62, 10.99, 27.12], [-2.23, 9.15, 7.59], [-4.45, 7.95, 6.72], [-4.44, 6.47, 9.16], [-6.67, 4.74, 9.32], [-6.67, 3.19, 11.49], [-4.44, 8.1, 11.49], [-4.44, 6.39, 13.71], [-6.67, 4.68, 13.71], [-6.67, 3.19, 15.93], [-4.44, 8.1, 15.93], [-4.44, 6.39, 18.15], [-6.67, 4.68, 18.15], [-6.67, 3.19, 20.37], [-4.44, 8.1, 20.37], [-4.45, 6.37, 22.59], [-6.65, 4.64, 22.64], [-2.18, 9.46, 24.86], [-4.47, 8.11, 24.77], [-4.26, 6.76, 27.22], [-6.47, 4.92, 26.85], [-11.11, 9.15, 7.59], [-0.0, 1.56, 6.72], [0.0, 0.08, 9.16], [2.22, 4.74, 9.32], [2.22, 3.19, 11.49], [-0.0, 1.71, 11.49], [0.0, 0.0, 13.71], [2.22, 4.68, 13.71], [2.22, 3.19, 15.93], [-0.0, 1.71, 15.93], [0.0, 0.0, 18.15], [2.22, 4.68, 18.15], [2.22, 3.19, 20.37], [-0.0, 1.71, 20.37], [0.02, 0.06, 22.65], [2.21, 4.78, 22.51], [2.15, 3.4, 24.75], [0.04, 1.77, 24.88], [-13.12, 6.51, 27.18], [2.39, 4.64, 27.07], [-2.23, 2.76, 7.59], [-0.0, 7.95, 6.72], [0.0, 6.47, 9.16], [-2.22, 4.74, 9.32], [-2.22, 3.19, 11.49], [0.0, 8.1, 11.49], [0.0, 6.39, 13.71], [-2.22, 4.68, 13.71], [-2.22, 3.19, 15.93], [0.0, 8.1, 15.93], [0.0, 6.39, 18.15], [-2.22, 4.68, 18.15], [-2.22, 3.19, 20.37], [0.0, 8.1, 20.37], [-0.07, 6.42, 22.66], [-2.25, 4.63, 22.56], [-2.3, 3.06, 24.7], [-0.03, 7.89, 25.04], [-0.19, 5.86, 27.21], [-2.49, 4.35, 26.9], [-7.46, 11.47, 49.28], [2.07, 4.16, 48.85], [-1.49, 2.82, 48.84], [-0.12, 5.09, 47.66], [0.71, 1.88, 47.67], [-9.24, 5.8, 47.67], [-10.16, 10.76, 47.7], [3.94, 5.86, 47.66], [1.11, 7.51, 47.62], [-8.8, 9.81, 47.84], [-10.59, 6.75, 47.79], [-1.74, 2.91, 46.27], [2.36, 4.07, 46.28], [-7.49, 11.48, 45.71], [-9.71, 8.28, 45.04], [2.52, 6.69, 45.08], [-12.46, 7.56, 45.1], [-6.96, 9.0, 45.1], [0.3, 3.49, 44.3], [-10.08, 5.61, 43.75], [-9.33, 10.96, 43.75], [-12.3, 6.81, 42.44], [-7.11, 9.75, 42.44], [-10.28, 10.69, 42.44], [-9.13, 5.88, 42.44], [-8.49, 7.39, 42.44], [-10.92, 9.17, 42.44], [-1.19, 1.68, 42.44], [1.78, 5.3, 42.43], [-9.33, 10.95, 41.12], [-10.08, 5.61, 41.12], [0.29, 3.49, 40.59], [2.51, 6.68, 39.88], [-9.71, 8.28, 39.85], [-6.93, 9.08, 39.86], [-12.49, 7.48, 39.86], [-7.48, 11.47, 39.14], [2.14, 4.01, 38.61], [-1.55, 2.97, 38.61], [-0.08, 5.21, 37.29], [0.67, 1.76, 37.29], [-9.17, 5.9, 37.29], [-10.24, 10.67, 37.29], [3.74, 5.79, 37.29], [1.3, 7.58, 37.29], [-8.96, 9.66, 37.29], [-10.44, 6.9, 37.29], [-1.55, 2.97, 35.97], [2.14, 4.01, 35.97], [-7.48, 11.47, 35.44], [-9.72, 8.27, 34.77], [2.56, 6.68, 34.68], [-12.52, 7.42, 34.57], [-6.96, 9.12, 34.77], [0.37, 3.47, 33.93], [-10.18, 5.53, 33.27], [-9.53, 10.78, 33.37], [-12.28, 6.76, 31.8], [-7.22, 9.74, 32.2], [2.94, 4.28, 31.99], [-9.08, 5.97, 32.13], [-8.44, 7.43, 32.48], [-11.1, 9.18, 31.76], [-1.13, 1.78, 31.99], [1.69, 5.33, 32.02], [-9.41, 11.0, 30.74], [-9.79, 5.98, 30.65], [0.3, 3.44, 29.89], [2.22, 6.91, 29.75], [-9.39, 8.65, 29.39], [-7.05, 8.68, 29.85], [0.21, 1.12, 29.01], [-0.79, 8.28, 49.28], [-4.6, 7.36, 48.85], [-8.16, 6.01, 48.84], [-6.78, 8.29, 47.66], [-5.96, 5.08, 47.67], [-2.57, 2.61, 47.67], [-3.5, 7.57, 47.7], [-2.72, 9.05, 47.66], [-5.56, 10.7, 47.62], [-2.14, 6.62, 47.84], [-3.93, 3.56, 47.79], [-8.4, 6.11, 46.27], [-4.3, 7.27, 46.28], [-0.82, 8.28, 45.71], [-3.04, 5.09, 45.04], [-4.15, 9.88, 45.08], [-5.79, 4.36, 45.1], [-0.3, 5.81, 45.1], [-6.37, 6.68, 44.3], [-3.41, 2.41, 43.75], [-2.67, 7.76, 43.75], [-5.64, 3.61, 42.44], [-0.44, 6.55, 42.44], [-3.61, 7.49, 42.44], [-2.47, 2.68, 42.44], [-1.82, 4.2, 42.44], [-4.26, 5.98, 42.44], [-7.85, 4.87, 42.44], [-4.89, 8.5, 42.43], [-2.66, 7.76, 41.12], [-3.41, 2.41, 41.12], [-6.37, 6.68, 40.59], [-4.15, 9.88, 39.88], [-3.04, 5.09, 39.85], [-0.26, 5.88, 39.86], [-5.82, 4.29, 39.86], [-0.82, 8.28, 39.14], [-4.52, 7.2, 38.61], [-8.22, 6.16, 38.61], [-6.75, 8.41, 37.29], [-6.0, 4.96, 37.29], [-2.5, 2.7, 37.29], [-3.58, 7.47, 37.29], [-2.93, 8.99, 37.29], [-5.37, 10.77, 37.29], [-2.3, 6.47, 37.29], [-3.78, 3.71, 37.29], [-8.22, 6.16, 35.97], [-4.52, 7.21, 35.97], [-0.82, 8.28, 35.44], [-3.03, 5.08, 34.77], [-4.19, 9.89, 34.72], [-5.8, 4.23, 34.62], [-0.21, 5.93, 34.67], [-6.37, 6.7, 34.03], [-3.35, 2.44, 33.41], [-2.67, 7.71, 33.52], [-5.66, 3.57, 32.13], [-0.42, 6.65, 32.21], [-3.69, 7.54, 32.25], [-2.38, 2.82, 32.14], [-1.68, 4.31, 32.29], [-4.33, 6.01, 32.14], [-7.81, 4.92, 32.1], [-4.95, 8.55, 32.37], [-2.8, 7.85, 30.92], [-3.3, 2.8, 30.8], [-6.43, 6.45, 30.18], [-4.53, 9.78, 29.72], [-2.76, 5.4, 29.96], [-0.27, 5.94, 29.39], [-6.86, 4.36, 28.71]], "relaxed_positions_A": [[-6.67, 9.15, 7.59], [-8.89, 7.95, 6.72], [-8.89, 6.47, 9.16], [-6.67, 11.12, 9.32], [-6.67, 9.58, 11.49], [-8.89, 8.1, 11.49], [-8.89, 6.39, 13.71], [-6.67, 11.07, 13.71], [-6.67, 9.58, 15.93], [-8.89, 8.1, 15.93], [-8.89, 6.39, 18.15], [-6.67, 11.07, 18.15], [-6.67, 9.58, 20.37], [-8.89, 8.1, 20.37], [-8.84, 6.41, 22.62], [-6.65, 11.12, 22.54], [-6.6, 9.7, 24.76], [-8.92, 8.33, 24.75], [-8.95, 6.06, 26.27], [-6.64, 10.96, 27.12], [-2.23, 9.15, 7.59], [-4.45, 7.95, 6.72], [-4.44, 6.47, 9.16], [-6.67, 4.74, 9.32], [-6.67, 3.19, 11.49], [-4.44, 8.1, 11.49], [-4.44, 6.39, 13.71], [-6.67, 4.68, 13.71], [-6.67, 3.19, 15.93], [-4.44, 8.1, 15.93], [-4.44, 6.39, 18.15], [-6.67, 4.68, 18.15], [-6.67, 3.19, 20.37], [-4.44, 8.1, 20.37], [-4.44, 6.38, 22.58], [-6.64, 4.65, 22.64], [-2.2, 9.47, 24.84], [-4.47, 8.09, 24.79], [-4.25, 6.78, 27.26], [-6.46, 4.93, 26.83], [-11.11, 9.15, 7.59], [-0.0, 1.56, 6.72], [0.0, 0.08, 9.16], [2.22, 4.74, 9.32], [2.22, 3.19, 11.49], [0.0, 1.71, 11.49], [0.0, 0.0, 13.71], [2.22, 4.68, 13.71], [2.22, 3.19, 15.93], [0.0, 1.71, 15.93], [0.0, 0.0, 18.15], [2.22, 4.68, 18.15], [2.22, 3.19, 20.37], [0.0, 1.71, 20.37], [0.03, 0.06, 22.66], [2.21, 4.78, 22.52], [2.15, 3.39, 24.75], [0.03, 1.76, 24.89], [-13.12, 6.5, 27.19], [2.37, 4.65, 27.06], [-2.23, 2.76, 7.59], [-0.0, 7.95, 6.72], [0.0, 6.47, 9.16], [-2.22, 4.74, 9.32], [-2.22, 3.19, 11.49], [0.0, 8.1, 11.49], [0.0, 6.39, 13.71], [-2.22, 4.68, 13.71], [-2.22, 3.19, 15.93], [0.0, 8.1, 15.93], [0.0, 6.39, 18.15], [-2.22, 4.68, 18.15], [-2.22, 3.19, 20.37], [0.0, 8.1, 20.37], [-0.07, 6.41, 22.66], [-2.25, 4.63, 22.56], [-2.3, 3.06, 24.69], [-0.04, 7.9, 25.05], [-0.2, 5.89, 27.21], [-2.49, 4.34, 26.9], [-7.46, 11.47, 49.24], [2.06, 4.16, 48.81], [-1.49, 2.82, 48.8], [-0.12, 5.09, 47.62], [0.7, 1.88, 47.63], [-9.24, 5.8, 47.64], [-10.17, 10.76, 47.66], [3.94, 5.86, 47.63], [1.11, 7.51, 47.58], [-8.81, 9.81, 47.8], [-10.6, 6.75, 47.76], [-1.74, 2.91, 46.23], [2.36, 4.07, 46.24], [-7.49, 11.47, 45.68], [-9.71, 8.28, 45.01], [2.51, 6.69, 45.05], [-12.46, 7.56, 45.06], [-6.97, 9.0, 45.07], [0.29, 3.49, 44.26], [-10.08, 5.6, 43.72], [-9.34, 10.95, 43.72], [-12.31, 6.81, 42.4], [-7.11, 9.74, 42.4], [-10.28, 10.68, 42.4], [-9.14, 5.87, 42.4], [-8.49, 7.39, 42.4], [-10.93, 9.17, 42.4], [-1.19, 1.68, 42.4], [1.77, 5.3, 42.4], [-9.33, 10.95, 41.08], [-10.08, 5.61, 41.08], [0.29, 3.49, 40.55], [2.51, 6.68, 39.84], [-9.71, 8.28, 39.81], [-6.93, 9.08, 39.83], [-12.49, 7.48, 39.83], [-7.49, 11.47, 39.1], [2.14, 4.01, 38.57], [-1.56, 2.97, 38.57], [-0.09, 5.21, 37.25], [0.66, 1.76, 37.25], [-9.17, 5.89, 37.25], [-10.25, 10.67, 37.25], [3.73, 5.79, 37.26], [1.29, 7.57, 37.25], [-8.97, 9.66, 37.25], [-10.45, 6.9, 37.25], [-1.55, 2.97, 35.94], [2.14, 4.01, 35.94], [-7.49, 11.47, 35.41], [-9.74, 8.25, 34.72], [2.57, 6.67, 34.62], [-12.51, 7.43, 34.59], [-6.94, 9.11, 34.75], [0.38, 3.46, 33.9], [-10.2, 5.54, 33.23], [-9.53, 10.76, 33.36], [-12.27, 6.75, 31.67], [-7.22, 9.75, 32.18], [2.94, 4.27, 31.97], [-9.08, 5.97, 32.11], [-8.44, 7.43, 32.47], [-11.1, 9.18, 31.73], [-1.13, 1.76, 32.02], [1.69, 5.33, 32.02], [-9.41, 11.0, 30.72], [-9.75, 6.0, 30.62], [0.3, 3.46, 29.84], [2.22, 6.91, 29.72], [-9.4, 8.65, 29.38], [-7.05, 8.7, 29.86], [0.23, 1.1, 29.05], [-0.8, 8.28, 49.24], [-4.61, 7.35, 48.81], [-8.16, 6.01, 48.8], [-6.79, 8.29, 47.62], [-5.97, 5.07, 47.63], [-2.57, 2.61, 47.64], [-3.5, 7.57, 47.66], [-2.73, 9.05, 47.63], [-5.56, 10.7, 47.58], [-2.14, 6.62, 47.8], [-3.93, 3.56, 47.76], [-8.41, 6.11, 46.23], [-4.31, 7.26, 46.24], [-0.83, 8.28, 45.68], [-3.05, 5.09, 45.01], [-4.16, 9.88, 45.05], [-5.79, 4.36, 45.06], [-0.3, 5.81, 45.07], [-6.37, 6.68, 44.26], [-3.42, 2.41, 43.72], [-2.67, 7.76, 43.72], [-5.64, 3.61, 42.4], [-0.45, 6.55, 42.4], [-3.61, 7.49, 42.4], [-2.47, 2.68, 42.4], [-1.82, 4.19, 42.4], [-4.26, 5.98, 42.4], [-7.86, 4.87, 42.4], [-4.89, 8.5, 42.4], [-2.66, 7.76, 41.08], [-3.42, 2.41, 41.08], [-6.38, 6.68, 40.55], [-4.16, 9.88, 39.84], [-3.05, 5.09, 39.81], [-0.27, 5.88, 39.83], [-5.82, 4.28, 39.83], [-0.82, 8.28, 39.1], [-4.53, 7.2, 38.57], [-8.23, 6.16, 38.57], [-6.75, 8.4, 37.25], [-6.0, 4.95, 37.25], [-2.5, 2.7, 37.25], [-3.58, 7.47, 37.25], [-2.93, 8.99, 37.26], [-5.37, 10.77, 37.25], [-2.3, 6.47, 37.25], [-3.78, 3.71, 37.25], [-8.22, 6.16, 35.94], [-4.53, 7.2, 35.94], [-0.82, 8.28, 35.41], [-3.02, 5.08, 34.73], [-4.18, 9.89, 34.67], [-5.8, 4.22, 34.6], [-0.21, 5.92, 34.65], [-6.37, 6.69, 34.0], [-3.37, 2.43, 33.39], [-2.67, 7.72, 33.51], [-5.66, 3.56, 32.09], [-0.42, 6.64, 32.17], [-3.69, 7.54, 32.24], [-2.38, 2.81, 32.14], [-1.69, 4.3, 32.29], [-4.32, 6.01, 32.14], [-7.81, 4.92, 32.11], [-4.95, 8.54, 32.35], [-2.79, 7.86, 30.92], [-3.29, 2.78, 30.79], [-6.44, 6.47, 30.19], [-4.51, 9.77, 29.7], [-2.77, 5.39, 29.94], [-0.27, 5.95, 29.42], [-6.84, 4.39, 28.71]], "largest_force_eV_per_A": 0.013}, "notes_on_the_results": {"warnings": ["r²SCAN inverts InGaSb₂'s bands, at least with spin–orbit coupling, so its shifts are those of its p and s levels at Γ, which were told apart once beforehand. Its edges are less sure for that.", "The joined cell has rearranged, moving an atom of O in Ba₃SiO₅ by 1.3 Å, and another search could end elsewhere.", "The crystals have begun to react or mix, and the values include that. These atoms have lost at least half of their shortest bonds to their own crystal, and are bonded to the other: 1 O of Ba₃SiO₅ (from Ba to Sb)."]}, "run_times": ["structure search with the learned potential PET-MAD and D3 (224 atoms): 1,181 s on 16 vCPUs (AMD EPYC).", "r²SCAN+rVV10 potentials and edges of a bulk crystal in our DFT code, 2 runs (4 to 18 atoms): 4 to 9 s each on 16 vCPUs (AMD EPYC).", "HSE06 band edges of a bulk crystal in our DFT code, 2 runs (4 to 18 atoms): 6 to 22 s each on 16 vCPUs (AMD EPYC, Intel Xeon).", "r²SCAN+rVV10 relaxation of a slab in our DFT code, 8 runs (80 to 224 atoms): 113 to 3,901 s each on 16 vCPUs (AMD EPYC, Intel Xeon).", "r²SCAN+rVV10 single point of a slab in our DFT code, 3 runs (224 atoms): 320 to 929 s each on 60 vCPUs (Intel Xeon).", "r²SCAN+rVV10 single point of a slab in our DFT code, 4 runs (80 to 144 atoms): 70 to 252 s each on 16 vCPUs (AMD EPYC, Intel Xeon)."]}